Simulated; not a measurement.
{"material": "Ccce AuSn₄(010) on P-4m2 InGaSb₂(100) [zincblende (110)]", "family": "metals on semiconductors and insulators", "design": {"substrate": "InGaSb2", "film": "AuSn4", "fit": 1}, "method": "One abrupt interface between two stoichiometric slabs in vacuum, at 0 K, with the film strained to the substrate. Indices are on the axes of each space group's standard setting. Each crystal was relaxed beforehand in r²SCAN+rVV10 in VASP. The learned potential PET-MAD ranked its faces and endings, and with D3 chose the arrangement, and but for magnetic metals and some other magnets set the film's thinning and inner displacements and each slab's far face, which DFT holds as they are. r²SCAN+rVV10 in our DFT code (PAW, 480 eV, dipole correction) relaxed up to 6 Å on each side of the interface, and the same atoms of each slab alone, for up to three pairs of endings. The values are those of the pair with the highest work of separation less the cost of its two cuts, which is the potential's less what the bare slabs gain in DFT. Band edges are those of the unstrained bulk crystals in HSE06, plus any spin–orbit shift from r²SCAN in VASP, lined up by the atoms' potentials in each slab's middle, and followed to the interface along any field there.", "check_against_measurements": {"summary": "The barriers were compared with published measurements on 249 pairs, whatever face was measured and with a pair's two barriers related by its measured gap, and were 0.45 eV off for electrons and 0.53 for holes (root mean square), with the largest misses on wide gaps. Their differences between two substrates under one metal beat predicting none, though for electrons only narrowly without the gaps of over 5 eV, but those between two metals on one substrate didn't: they were 0.44 eV off against 0.38, though 70% of those measured at 0.2 eV or more had the right sign. The works were compared with those of 62 pairs, mostly from liquid drops on ceramics or glass and then raised by 28% (the median by which the solid metals' calculated surface energies exceed their liquids' measured surface tensions), and were 0.76 J/m² too high on average, most of all on nitrides, SiC and diamond, and their differences were worse than predicting none (1.04 against 0.54 J/m²). The dipole is unchecked. Where two metals' barriers were calculated to differ by 0.65 eV or more, the measured difference was typically a third of that, so a ranking of metals is the calculation's, and may not hold in real contacts. The 25 electron barriers that were calculated at 0.6 eV or less, with 1.5 eV or more for holes, were 0.5 eV too low on average. About a fifth of the library was added after this comparison: most of its magnets, ordered alloys and semimetals, every crystal of over 24 atoms, and those with Pr, Nd or a noble gas. Eleven electron barriers with those metals, seven of them Cr's, were then 0.77 eV off, or 0.43 without Cr on BN, which was 2.2 eV too low. Three more were stopped unfinished.", "properties": {"electron barrier": {"bar": "missed, with an error in a change of substrate of 0.63 eV, against a bar of 0.40 and 1.31 for predicting no change", "least_change_taken_as_resolved": "0.65 eV"}, "hole barrier": {"bar": "missed, with an error in a change of substrate of 0.80 eV, against a bar of 0.40 and 1.71 for predicting no change", "least_change_taken_as_resolved": "0.8 eV"}}, "failed": {"a barrier's change between two metals on one substrate": "an error of 0.44 eV, against a bar of 0.40 and 0.38 for predicting no change", "work of separation": "an error in a change of 1.04 J/m², against a bar of 0.45 and 0.54 for predicting no change"}}, "known_limit": "Against measurements of liquid metals on crystals with a gap, this method's works of separation did worse than predicting no change. They are those of ideal, clean faces, and can be many times the measured ones, above all on diamond, SiC and nitrides.", "warnings": ["Under this face, InGaSb₂'s ordered cell has planes with unlike shares of In and Ga, where a random alloy's are alike. So its bare levels and the values belong to this ordering and ending, and needn't be the alloy's.", "InGaSb₂ is a small ordered cell, which stands for a crystal whose mixed atoms are usually disordered. Its gap and band edges may differ from a random one's by a few tenths of an eV.", "Nothing tests how far the two crystals would react in time, or whether this interface could be grown. Other faces, endings or oxygen contents can give very different values."], "caution": "Some of these results are doubtful; see the notes after them.", "substrate": {"formula": "InGaSb2", "space_group": "P-4m2", "lattice_lengths_A": [4.445, 4.445, 6.388], "face": "(100)", "cells_in_the_ending": 1, "outer_planes_before_relaxing": "InSb, GaSb at 2.2 Å", "on_the_relaxed_bare_face": "each element's outermost atom lies at a depth of 0.0 Å for Sb, 0.7 Å for In and 2.4 Å for Ga", "hse06_gap_eV": 0.11, "r2scan_rvv10_gap_without_spin_orbit_coupling_eV": 0.06, "spin_orbit_coupling_included": true, "bare_ionisation_energy_eV": 4.44, "bare_electron_affinity_eV": 4.32}, "film": {"formula": "AuSn4", "space_group": "Ccce", "lattice_lengths_A": [6.533, 11.803, 6.516], "face": "(010)", "cells_in_the_ending": 1, "outer_planes_before_relaxing": "Au, Sn₄ at 1.5 Å (the cut goes through a plane of Au₂, and leaves it partly filled, with Au)", "on_the_relaxed_bare_face": "each element's outermost atom lies at a depth of 0.0 Å for Au and 0.4 Å for Sn", "note": "The lattice lengths are the unstrained crystal's, and the bare levels the strained film's.", "bare_work_function_eV": 4.33}, "fit": "2 cells of AuSn₄(010) on 3 of InGaSb₂(100), with [001] along [001], in 85.2 Å² and 100 atoms; the film is strained by +2.1% and −2.0% in the plane and +0.3% along its normal", "values": {"electron_barrier_eV": 0.12, "hole_barrier_eV": -0.0, "work_of_separation_J_per_m2": 0.62, "shortest_distance_across_A": 2.81, "interface_dipole_eV": -0.11}, "standard_errors": {"electron_barrier_eV": 0.2, "hole_barrier_eV": 0.2, "interface_dipole_eV": 0.2}, "definitions": {"electron_barrier_eV": "The substrate's conduction edge less the Fermi level.", "hole_barrier_eV": "The Fermi level less the substrate's valence edge.", "work_of_separation_J_per_m2": "The energy to part the interface into two relaxed slabs, with the film still strained.", "shortest_distance_across_A": "The shortest distance between an atom of the substrate and one of the film.", "interface_dipole_eV": "How far joining raises the film's levels against the substrate's, from where a common vacuum level puts them.", "standard_errors": "Rough allowances for tied endings, a field in a slab, charge in r²SCAN's bands or a semimetal's gap on the k-mesh. They aren't statistical, and leave out the method's own error."}, "search": ["the learned potential PET-MAD, with D3's dispersion, relaxed 32 placings of 2 pairs of endings, and has a work of separation of 0.71 J/m² for this one", "InGaSb₂ ends, before relaxing and in one cell of its face, in InSb, GaSb at 2.2 Å", "AuSn₄ ends, before relaxing and in one cell of its face, in Au, Sn₄ at 1.5 Å (the cut goes through a plane of Au₂, and leaves it partly filled, with Au)", "InGaSb₂'s indices are on its ordered cell's axes, and its (100) is the (110) face of its parent zincblende"], "other_endings": ["in the same DFT with InGaSb₂ ending in GaSb, InSb at 2.2 Å, which ranks 0.09 J/m² behind: electron barrier 0.12 eV, hole barrier 0.00 eV, dipole −0.26 eV and work of separation 0.53 J/m², with a bare ionisation energy of 4.58 eV for InGaSb₂ and Au–Ga nearest across (its joined cell's furthest atom, of Sn, moved 1.11 Å; less sure, for charge in r²SCAN's own bands and a negative barrier)"], "bonding": "shortest distance across 2.81 Å (Au–Sb, the film's atom first); contacts within 1.17 times their covalent radii and 0.7 Å of both atoms' shortest: Au–Sb 1.2 per nm² at 2.81 Å, Au–In 2.3 per nm² at 2.83–3.01 Å, Sn–Sb 2.3 per nm² at 2.88–2.90 Å, Sn–In 2.3 per nm² at 2.99–3.02 Å", "structure": {"cell_A": [[0.0, 6.388, 0.0], [-13.334, 0.0, 0.0], [0.0, 0.0, 46.08]], "symbols": "Ga Sb In Sb Ga Sb In Sb Ga Sb In Sb Ga Sb In Sb Ga Sb In Sb Ga Sb In Sb Ga Sb In Sb Ga Sb In Sb Ga Sb In Sb Ga Sb In Sb Ga Sb In Sb Ga Sb In Sb Ga Sb In Sb Ga Sb In Sb Ga Sb In Sb Au Sn Sn Sn Sn Sn Sn Sn Sn Au Au Sn Sn Sn Sn Sn Sn Sn Sn Au Au Sn Sn Sn Sn Sn Sn Sn Sn Au Au Sn Sn Sn Sn Sn Sn Sn Sn Au", "substrate_atoms": 60, "positions_from_the_learned_potential_A": [[-6.67, 2.76, 7.61], [-8.89, 1.56, 6.75], [-8.89, 0.08, 9.18], [-6.67, 4.74, 9.34], [-6.67, 3.19, 11.51], [-8.89, 1.71, 11.51], [-8.89, 0.0, 13.73], [-6.67, 4.68, 13.73], [-6.67, 3.19, 15.95], [-8.89, 1.71, 15.95], [-8.89, 0.0, 18.17], [-6.67, 4.68, 18.17], [-6.67, 3.19, 20.4], [-8.89, 1.71, 20.4], [-8.86, 0.03, 22.64], [-6.67, 4.69, 22.6], [-6.69, 3.21, 24.82], [-8.92, 1.69, 24.91], [-9.09, 6.23, 27.09], [-6.64, 4.83, 26.93], [-2.23, 2.76, 7.61], [-4.45, 1.56, 6.75], [-4.44, 0.08, 9.18], [-2.22, 4.74, 9.34], [-2.22, 3.19, 11.51], [-4.44, 1.71, 11.51], [-4.44, 0.0, 13.73], [-2.22, 4.68, 13.73], [-2.22, 3.19, 15.95], [-4.44, 1.71, 15.95], [-4.44, 0.0, 18.17], [-2.22, 4.68, 18.17], [-2.22, 3.19, 20.4], [-4.44, 1.71, 20.4], [-4.45, 0.04, 22.68], [-2.24, 4.69, 22.58], [-2.2, 3.28, 24.83], [-4.44, 1.82, 24.89], [-4.45, 0.26, 27.23], [-2.14, 5.0, 26.86], [-11.11, 2.76, 7.61], [-0.0, 1.56, 6.75], [-13.33, 0.08, 9.18], [-11.11, 4.74, 9.34], [-11.11, 3.19, 11.51], [0.0, 1.71, 11.51], [0.0, 0.0, 13.73], [-11.11, 4.68, 13.73], [-11.11, 3.19, 15.95], [0.0, 1.71, 15.95], [0.0, 0.0, 18.17], [-11.11, 4.68, 18.17], [-11.11, 3.19, 20.4], [0.0, 1.71, 20.4], [-0.03, 0.0, 22.62], [-11.1, 4.73, 22.56], [-11.14, 3.15, 24.66], [-0.01, 1.7, 24.85], [-12.98, 0.08, 27.17], [-11.16, 4.27, 27.03], [-8.15, 5.08, 39.33], [-3.38, 3.3, 38.89], [-6.26, 0.47, 38.89], [-6.23, 3.31, 38.96], [-3.41, 0.46, 38.95], [-2.61, 4.06, 36.09], [-7.03, 6.12, 36.09], [-5.93, 2.94, 36.06], [-3.71, 0.85, 36.06], [-4.82, 5.08, 34.52], [-8.15, 1.89, 34.56], [-6.94, 4.01, 32.87], [-2.59, 6.12, 33.1], [-3.65, 2.98, 32.78], [-5.89, 0.92, 33.04], [-6.68, 3.69, 29.6], [-2.73, 0.15, 30.25], [-2.66, 3.77, 29.39], [-6.56, 0.18, 30.3], [-4.62, 1.92, 29.51], [-1.49, 5.08, 39.33], [-10.04, 3.3, 38.89], [-12.93, 0.47, 38.89], [-12.9, 3.31, 38.96], [-10.07, 0.46, 38.95], [-9.27, 4.06, 36.09], [-0.36, 6.12, 36.09], [-12.59, 2.94, 36.06], [-10.38, 0.85, 36.06], [-11.49, 5.08, 34.52], [-1.48, 1.89, 34.56], [-0.41, 4.05, 33.08], [-9.24, 6.18, 32.89], [-10.28, 3.0, 32.98], [-12.5, 0.93, 33.01], [-13.22, 3.76, 30.25], [-9.49, 0.44, 29.93], [-9.61, 3.75, 30.16], [-13.15, 0.34, 30.18], [-11.52, 2.13, 28.83]], "relaxed_positions_A": [[-6.67, 2.76, 7.61], [-8.89, 1.56, 6.75], [-8.89, 0.08, 9.18], [-6.67, 4.74, 9.34], [-6.67, 3.19, 11.51], [-8.89, 1.71, 11.51], [-8.89, 0.0, 13.73], [-6.67, 4.68, 13.73], [-6.67, 3.19, 15.95], [-8.89, 1.71, 15.95], [-8.89, 0.0, 18.17], [-6.67, 4.68, 18.17], [-6.67, 3.19, 20.4], [-8.89, 1.71, 20.4], [-8.87, 0.02, 22.65], [-6.67, 4.68, 22.61], [-6.72, 3.22, 24.84], [-8.93, 1.67, 24.93], [-9.14, 6.23, 27.12], [-6.68, 4.83, 26.97], [-2.23, 2.76, 7.61], [-4.45, 1.56, 6.75], [-4.44, 0.08, 9.18], [-2.22, 4.74, 9.34], [-2.22, 3.19, 11.51], [-4.44, 1.71, 11.51], [-4.44, 0.0, 13.73], [-2.22, 4.68, 13.73], [-2.22, 3.19, 15.95], [-4.44, 1.71, 15.95], [-4.44, 0.0, 18.17], [-2.22, 4.68, 18.17], [-2.22, 3.19, 20.4], [-4.44, 1.71, 20.4], [-4.46, 0.05, 22.7], [-2.26, 4.69, 22.58], [-2.2, 3.26, 24.82], [-4.45, 1.82, 24.92], [-4.44, 0.19, 27.22], [-2.13, 4.94, 26.88], [-11.11, 2.76, 7.61], [-0.0, 1.56, 6.75], [-13.33, 0.08, 9.18], [-11.11, 4.74, 9.34], [-11.11, 3.19, 11.51], [0.0, 1.71, 11.51], [0.0, 0.0, 13.73], [-11.11, 4.68, 13.73], [-11.11, 3.19, 15.95], [0.0, 1.71, 15.95], [0.0, 0.0, 18.17], [-11.11, 4.68, 18.17], [-11.11, 3.19, 20.4], [0.0, 1.71, 20.4], [-0.04, -0.02, 22.61], [-11.11, 4.72, 22.55], [-11.15, 3.12, 24.63], [-0.02, 1.67, 24.84], [-12.99, 0.1, 27.18], [-11.2, 4.25, 26.98], [-8.14, 5.15, 39.33], [-3.36, 3.37, 38.88], [-6.25, 0.54, 38.88], [-6.22, 3.38, 38.95], [-3.39, 0.52, 38.94], [-2.59, 4.13, 36.08], [-7.01, 6.19, 36.08], [-5.91, 3.01, 36.05], [-3.7, 0.92, 36.05], [-4.8, 5.15, 34.51], [-8.14, 1.96, 34.55], [-6.93, 4.01, 32.9], [-2.57, 6.19, 33.11], [-3.62, 3.07, 32.82], [-5.85, 1.0, 33.04], [-6.63, 3.73, 29.65], [-2.74, 0.13, 30.23], [-2.62, 3.72, 29.45], [-6.6, 0.22, 30.31], [-4.63, 1.91, 29.46], [-1.47, 5.15, 39.33], [-10.03, 3.37, 38.88], [-12.92, 0.54, 38.88], [-12.88, 3.38, 38.95], [-10.06, 0.52, 38.94], [-9.26, 4.13, 36.08], [-0.35, 6.19, 36.08], [-12.58, 3.01, 36.05], [-10.36, 0.92, 36.05], [-11.47, 5.15, 34.51], [-1.47, 1.96, 34.55], [-0.38, 4.11, 33.08], [-9.18, 6.19, 32.97], [-10.29, 3.04, 32.99], [-12.5, 0.98, 33.02], [-13.15, 3.76, 30.27], [-9.52, 0.42, 30.02], [-9.58, 3.73, 30.21], [-13.16, 0.37, 30.19], [-11.47, 2.12, 28.8]], "largest_force_eV_per_A": 0.015}, "notes_on_the_results": {"warnings": ["r²SCAN inverts InGaSb₂'s bands, at least with spin–orbit coupling, so its shifts are those of its p and s levels at Γ, which were told apart once beforehand. Its edges are less sure for that.", "The Fermi level has reached r²SCAN's own conduction band, whose carriers hold it back, so the barriers are less sure. The edges are read just behind the relaxed atoms.", "A negative barrier's size isn't reliable, since the edges were corrected after the charge had settled, and the k-mesh misses the band's extremum. It means that there is little or no barrier, and that the other is about the gap."]}, "run_times": ["structure search with the learned potential PET-MAD and D3 (100 atoms): 180 s on 16 vCPUs (AMD EPYC).", "r²SCAN+rVV10 potentials and edges of a bulk crystal in our DFT code (4 atoms): 4 s on 16 vCPUs (AMD EPYC).", "HSE06 band edges of a bulk crystal in our DFT code (4 atoms): 6 s on 16 vCPUs (AMD EPYC).", "r²SCAN+rVV10 relaxation of a slab in our DFT code, 5 runs (40 to 100 atoms): 107 to 772 s each on 16 vCPUs (Intel Xeon).", "r²SCAN+rVV10 single point of a slab in our DFT code, 2 runs (100 atoms): 194 to 226 s each on 60 vCPUs (Intel Xeon).", "r²SCAN+rVV10 single point of a slab in our DFT code, 3 runs (40 to 60 atoms): 74 to 176 s each on 16 vCPUs (Intel Xeon)."]}